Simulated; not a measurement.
{"formula": "BaPd4As6", "space_group": "C2/c", "property": "Bader charges", "method": {"name": "r²SCAN, with Bader's analysis of the density", "program": "our DFT code", "known_error": "In our tests on over 100 crystals, our DFT code's and VASP's mean charges of an element differed by 0.01 e in the median, and by about 0.3 e at most, in perchlorates, where our DFT code's match a calculation with all the electrons."}, "notes": ["Sites are numbered by element in the order of the structure's list, and are given only where an element's atoms differ by 0.05 e or more.", "A Bader charge is not an oxidation state: in a salt it's usually smaller, and in an alloy it also counts how the atoms share the space.", "Our own script averages the atoms' charges, and gives any maximum of the density on a bond between two like atoms of a non-metal or metalloid to those atoms.", "Electrons between the atoms, as in an electride, count as an atom's unless the density has a maximum there."], "caution": "The crystal's structure or ground state is in some doubt; see the notes after the results.", "values": {"mean_charges_e": {"Ba": 1.37, "Pd": -0.24, "As": -0.07}, "charges_of_unlike_sites_e": {"Pd1": -0.3, "Pd2": -0.11, "Pd3": -0.27}, "mean_basin_volumes_Å3": {"Ba": 24.4, "Pd": 19.3, "As": 20.0}}, "structure": {"cell": {"a": 8.779, "b": 8.402, "c": 12.02, "beta": 90.63}, "sites": [["Ba", "4e", 0, 0.1259, 0.25], ["Pd", "4a", 0, 0, 0], ["Pd", "4b", 0, 0.5, 0], ["Pd", "8f", 0.2057, 0.1994, 0.7504], ["As", "8f", 0.1153, 0.4743, 0.6918], ["As", "8f", 0.131, 0.2459, 0.9475], ["As", "8f", 0.2505, 0.3737, 0.4458]], "relaxed_in": "r²SCAN", "starting_structure": "a guess, made by putting other elements into another crystal's structure, and relaxing or resizing it with learned potentials"}, "ground_state": {"method": "r²SCAN", "program": "our DFT code", "energy_above_hull_meV_per_atom": 0, "magnetic_order": "none"}, "notes_on_the_results": {"notes": ["The remaining notes are on the crystal's structure and ground state.", "The ground state's bands, in r²SCAN, touch or overlap only slightly, and that functional can close a real gap."]}, "run_times": {"this_property": ["Our DFT code, r²SCAN single point with Bader charges (22 atoms, 192 k-points): 45 s on 16 vCPUs (Intel Xeon)."]}}